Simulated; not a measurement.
{"series": "Guests in ordered TiTaN₂, between the sites", "what_changes": "the guest", "about": "These values are gathered from the members' own records, and the series may have further members that aren't given here. A pair of members is compared in the methods that have both. The methods disagree on it if two put it in opposite orders, each by more than any stated margin, and it's otherwise too close to tell if one is within that margin. Signs are counted likewise. A percentage is null where the mean size is within the margin. Agreement between methods doesn't show that they're right.", "quantities": [{"quantity": "the solution energy from the guest's element, in eV", "methods_and_checks": ["Calculated in the DFT code at 0 K, at r²SCAN's structures, which began from a learned potential's search. The other methods are single points. These solution energies haven't been checked against measurements."], "members": [{"member": "Li", "r²SCAN": 3.53, "PBEsol": 4.08, "RPBE": 3.79, "optB86b-vdW": 3.86}, {"member": "Be", "r²SCAN": 3.63, "PBEsol": 3.97, "RPBE": 3.66, "optB86b-vdW": 3.78}, {"member": "Na", "note": "In its lowest form the guest has taken a host atom's site, and pushed that atom out.", "r²SCAN": 8.18, "PBEsol": 9.25, "RPBE": 8.34, "optB86b-vdW": 8.69}, {"member": "Mg", "note": "In its lowest form the guest has taken a host atom's site, and pushed that atom out. Its own record lists a doubt.", "r²SCAN": 7.41, "PBEsol": 8.29, "RPBE": 7.48, "optB86b-vdW": 7.79}, {"member": "Al", "r²SCAN": 7.63, "PBEsol": 8.29, "RPBE": 7.65, "optB86b-vdW": 7.88}, {"member": "Si", "note": "In its lowest form the guest has taken a host atom's site, and pushed that atom out.", "r²SCAN": 7.92, "PBEsol": 8.49, "RPBE": 7.64, "optB86b-vdW": 8.26}, {"member": "V", "r²SCAN": 5.98, "PBEsol": 6.72, "RPBE": 6.11, "optB86b-vdW": 6.38}, {"member": "Cr", "r²SCAN": 6.14, "PBEsol": 6.51, "RPBE": 5.99, "optB86b-vdW": 6.21}, {"member": "Mn", "r²SCAN": 5.81, "PBEsol": 5.89, "RPBE": 5.52, "optB86b-vdW": 5.65}, {"member": "Fe", "r²SCAN": 5.88, "PBEsol": 5.7, "RPBE": 5.47, "optB86b-vdW": 5.55}, {"member": "Co", "r²SCAN": 5.49, "PBEsol": 5.58, "RPBE": 5.35, "optB86b-vdW": 5.46}, {"member": "Ni", "r²SCAN": 5.54, "PBEsol": 5.93, "RPBE": 5.62, "optB86b-vdW": 5.79}, {"member": "Cu", "r²SCAN": 7.09, "PBEsol": 7.65, "RPBE": 7.24, "optB86b-vdW": 7.48}, {"member": "Zn", "r²SCAN": 8.63, "PBEsol": 9.28, "RPBE": 8.8, "optB86b-vdW": 9.06}, {"member": "Ga", "note": "In its lowest form the guest has taken a host atom's site, and pushed that atom out.", "r²SCAN": 9.03, "PBEsol": 9.57, "RPBE": 8.86, "optB86b-vdW": 9.3}, {"member": "Ge", "note": "In its lowest form the guest has taken a host atom's site, and pushed that atom out.", "r²SCAN": 8.97, "PBEsol": 9.56, "RPBE": 8.79, "optB86b-vdW": 9.27}, {"member": "Nb", "note": "In its lowest form the guest has taken a host atom's site, and pushed that atom out.", "r²SCAN": 7.95, "PBEsol": 8.6, "RPBE": 7.92, "optB86b-vdW": 8.24}, {"member": "Mo", "r²SCAN": 8.22, "PBEsol": 8.97, "RPBE": 8.14, "optB86b-vdW": 8.58}, {"member": "Ru", "r²SCAN": 7.7, "PBEsol": 8.41, "RPBE": 7.6, "optB86b-vdW": 8.1}, {"member": "Rh", "r²SCAN": 7.44, "PBEsol": 8.16, "RPBE": 7.35, "optB86b-vdW": 7.86}, {"member": "Pd", "r²SCAN": 8.55, "PBEsol": 9.05, "RPBE": 8.38, "optB86b-vdW": 8.81}, {"member": "Ag", "note": "In its lowest form the guest has taken a host atom's site, and pushed that atom out.", "r²SCAN": 11.0, "PBEsol": 11.43, "RPBE": 10.66, "optB86b-vdW": 11.12}, {"member": "Cd", "note": "In its lowest form the guest has taken a host atom's site, and pushed that atom out.", "r²SCAN": 11.66, "PBEsol": 12.6, "RPBE": 11.67, "optB86b-vdW": 12.14}, {"member": "In", "note": "In its lowest form the guest has taken a host atom's site, and pushed that atom out.", "r²SCAN": 12.15, "PBEsol": 13.01, "RPBE": 12.2, "optB86b-vdW": 12.63}, {"member": "Sn", "note": "In its lowest form the guest has taken a host atom's site, and pushed that atom out.", "r²SCAN": 12.77, "PBEsol": 13.32, "RPBE": 12.38, "optB86b-vdW": 12.94}, {"member": "Sb", "note": "In its lowest form the guest has taken a host atom's site, and pushed that atom out.", "r²SCAN": 12.35, "PBEsol": 12.88, "RPBE": 11.92, "optB86b-vdW": 12.51}, {"member": "W", "r²SCAN": 9.06, "PBEsol": 9.85, "RPBE": 8.98, "optB86b-vdW": 9.42}, {"member": "Re", "r²SCAN": 8.64, "PBEsol": 9.51, "RPBE": 8.64, "optB86b-vdW": 9.1}, {"member": "Ir", "r²SCAN": 8.67, "PBEsol": 9.44, "RPBE": 8.47, "optB86b-vdW": 9.07}, {"member": "Pt", "note": "In its lowest form the guest has taken a host atom's site, and pushed that atom out.", "r²SCAN": 8.81, "PBEsol": 9.54, "RPBE": 8.49, "optB86b-vdW": 9.12}, {"member": "Au", "note": "In its lowest form the guest has taken a host atom's site, and pushed that atom out.", "r²SCAN": 10.31, "PBEsol": 10.66, "RPBE": 9.87, "optB86b-vdW": 10.38}], "agreement": {"margin": 0.05, "PBEsol against r²SCAN": {"on_each_member's_sign": {"agree": 31, "disagree": 0}, "on_each_pair's_order": {"agree": 443, "disagree": 6, "too_close_to_tell": 16}, "mean_difference": 0.582, "mean_absolute_difference_as_percent_of_the_mean_size": 7.3, "mean_absolute_difference_in_changes_between_members_as_percent_of_their_mean_size": 11.2}, "RPBE against r²SCAN": {"on_each_member's_sign": {"agree": 31, "disagree": 0}, "on_each_pair's_order": {"agree": 443, "disagree": 7, "too_close_to_tell": 15}, "mean_difference": -0.102, "mean_absolute_difference_as_percent_of_the_mean_size": 2.1, "mean_absolute_difference_in_changes_between_members_as_percent_of_their_mean_size": 8.7}, "optB86b-vdW against r²SCAN": {"on_each_member's_sign": {"agree": 31, "disagree": 0}, "on_each_pair's_order": {"agree": 447, "disagree": 6, "too_close_to_tell": 12}, "mean_difference": 0.267, "mean_absolute_difference_as_percent_of_the_mean_size": 3.7, "mean_absolute_difference_in_changes_between_members_as_percent_of_their_mean_size": 7.9}}}, {"quantity": "the migration barrier as an interstitial, along the easiest direction, in eV", "methods_and_checks": ["Calculated in the DFT code at 0 K, at r²SCAN's structures, which began from a learned potential's search. The other methods are single points. Interstitials' barriers in compounds haven't been checked against measurements."], "members": [{"member": "Li", "r²SCAN": 1.31, "PBEsol": 1.28, "RPBE": 1.16, "optB86b-vdW": 1.26}, {"member": "Be", "r²SCAN": 1.78, "PBEsol": 1.7, "RPBE": 1.58, "optB86b-vdW": 1.65}, {"member": "Na", "note": "In its lowest form the guest has taken a host atom's site, and pushed that atom out.", "r²SCAN": 0.99, "PBEsol": 0.82, "RPBE": 1.05, "optB86b-vdW": 0.91}, {"member": "Mg", "note": "In its lowest form the guest has taken a host atom's site, and pushed that atom out. Its own record lists a doubt.", "r²SCAN": 1.39, "PBEsol": 1.32, "RPBE": 1.35, "optB86b-vdW": 1.33}, {"member": "Al", "r²SCAN": 0.96, "PBEsol": 0.88, "RPBE": 0.79, "optB86b-vdW": 0.87}, {"member": "Si", "note": "In its lowest form the guest has taken a host atom's site, and pushed that atom out. Its own record lists a doubt.", "r²SCAN": 1.51, "PBEsol": 1.14, "RPBE": 1.51, "optB86b-vdW": 1.25}, {"member": "V", "r²SCAN": 1.02, "PBEsol": 0.75, "RPBE": 0.86, "optB86b-vdW": 0.81}, {"member": "Cr", "r²SCAN": 0.98, "PBEsol": 0.61, "RPBE": 0.7, "optB86b-vdW": 0.64}, {"member": "Mn", "r²SCAN": 0.85, "PBEsol": 0.59, "RPBE": 0.69, "optB86b-vdW": 0.64}, {"member": "Fe", "r²SCAN": 0.71, "PBEsol": 0.64, "RPBE": 0.63, "optB86b-vdW": 0.63}, {"member": "Co", "r²SCAN": 0.78, "PBEsol": 0.79, "RPBE": 0.7, "optB86b-vdW": 0.74}, {"member": "Ni", "r²SCAN": 0.9, "PBEsol": 0.83, "RPBE": 0.7, "optB86b-vdW": 0.78}, {"member": "Cu", "r²SCAN": 0.89, "PBEsol": 0.78, "RPBE": 0.67, "optB86b-vdW": 0.74}, {"member": "Zn", "r²SCAN": 0.84, "PBEsol": 0.7, "RPBE": 0.62, "optB86b-vdW": 0.66}, {"member": "Ga", "note": "In its lowest form the guest has taken a host atom's site, and pushed that atom out.", "r²SCAN": 1.39, "PBEsol": 1.34, "RPBE": 1.39, "optB86b-vdW": 1.34}, {"member": "Ge", "note": "In its lowest form the guest has taken a host atom's site, and pushed that atom out.", "r²SCAN": 2.22, "PBEsol": 1.96, "RPBE": 1.9, "optB86b-vdW": 1.96}, {"member": "Nb", "note": "In its lowest form the guest has taken a host atom's site, and pushed that atom out.", "r²SCAN": 2.15, "PBEsol": 1.82, "RPBE": 1.8, "optB86b-vdW": 1.88}, {"member": "Mo", "r²SCAN": 1.33, "PBEsol": 1.05, "RPBE": 1.03, "optB86b-vdW": 1.06}, {"member": "Ru", "r²SCAN": 0.92, "PBEsol": 0.69, "RPBE": 0.77, "optB86b-vdW": 0.72}, {"member": "Rh", "r²SCAN": 1.01, "PBEsol": 0.79, "RPBE": 0.84, "optB86b-vdW": 0.82}, {"member": "Pd", "r²SCAN": 0.86, "PBEsol": 0.76, "RPBE": 0.72, "optB86b-vdW": 0.76}, {"member": "Ag", "note": "In its lowest form the guest has taken a host atom's site, and pushed that atom out.", "r²SCAN": 0.92, "PBEsol": 0.78, "RPBE": 0.89, "optB86b-vdW": 0.85}, {"member": "Cd", "note": "In its lowest form the guest has taken a host atom's site, and pushed that atom out.", "r²SCAN": 1.45, "PBEsol": 1.11, "RPBE": 1.27, "optB86b-vdW": 1.21}, {"member": "In", "note": "In its lowest form the guest has taken a host atom's site, and pushed that atom out.", "r²SCAN": 1.98, "PBEsol": 1.76, "RPBE": 1.73, "optB86b-vdW": 1.78}, {"member": "Sn", "note": "In its lowest form the guest has taken a host atom's site, and pushed that atom out.", "r²SCAN": 1.51, "PBEsol": 1.68, "RPBE": 1.39, "optB86b-vdW": 1.61}, {"member": "Sb", "note": "In its lowest form the guest has taken a host atom's site, and pushed that atom out.", "r²SCAN": 2.06, "PBEsol": 2.37, "RPBE": 2.04, "optB86b-vdW": 2.27}, {"member": "W", "r²SCAN": 1.59, "PBEsol": 1.3, "RPBE": 1.28, "optB86b-vdW": 1.31}, {"member": "Re", "r²SCAN": 1.6, "PBEsol": 1.16, "RPBE": 1.3, "optB86b-vdW": 1.24}, {"member": "Ir", "r²SCAN": 0.99, "PBEsol": 0.85, "RPBE": 0.86, "optB86b-vdW": 0.86}, {"member": "Pt", "note": "In its lowest form the guest has taken a host atom's site, and pushed that atom out.", "r²SCAN": 1.27, "PBEsol": 1.09, "RPBE": 1.19, "optB86b-vdW": 1.19}, {"member": "Au", "note": "In its lowest form the guest has taken a host atom's site, and pushed that atom out.", "r²SCAN": 2.08, "PBEsol": 2.15, "RPBE": 2.05, "optB86b-vdW": 2.13}], "agreement": {"margin": 0.05, "all methods": {"on_each_member's_sign": {"agree": 31, "disagree": 0}, "on_each_pair's_order": {"agree": 355, "disagree": 39, "too_close_to_tell": 71}}, "PBEsol against r²SCAN": {"on_each_member's_sign": {"agree": 31, "disagree": 0}, "on_each_pair's_order": {"agree": 364, "disagree": 28, "too_close_to_tell": 73}, "mean_difference": -0.153, "mean_absolute_difference_as_percent_of_the_mean_size": 14.6, "mean_absolute_difference_in_changes_between_members_as_percent_of_their_mean_size": 35.3}, "RPBE against r²SCAN": {"on_each_member's_sign": {"agree": 31, "disagree": 0}, "on_each_pair's_order": {"agree": 391, "disagree": 17, "too_close_to_tell": 57}, "mean_difference": -0.154, "mean_absolute_difference_as_percent_of_the_mean_size": 12.2, "mean_absolute_difference_in_changes_between_members_as_percent_of_their_mean_size": 24.3}, "optB86b-vdW against r²SCAN": {"on_each_member's_sign": {"agree": 31, "disagree": 0}, "on_each_pair's_order": {"agree": 379, "disagree": 22, "too_close_to_tell": 64}, "mean_difference": -0.14, "mean_absolute_difference_as_percent_of_the_mean_size": 12.6, "mean_absolute_difference_in_changes_between_members_as_percent_of_their_mean_size": 27.4}}}]}